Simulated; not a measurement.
{"property": "nucleation of a metal on a surface: a small cluster, flat against heaped", "metal": "Ag", "atoms": 5, "substrate": "bare ZrN(100)", "series": ["Ag clusters on bare ZrN(100), by the number of atoms", "Clusters of 5 atoms on bare ZrN(100), by the metal", "Clusters of 5 Ag atoms, by the substrate"], "slab": "The slab was cut from the bulk crystal, with 4 atomic layers. The lowest 2 are held at the bulk's places. Its cell has 104 atoms. ", "method": "Plane-wave PAW DFT, with a dipole correction, a 3×3 k-mesh and 0.15 eV of Gaussian smearing, from which the energies are extrapolated to none. r²SCAN+rVV10 (cutoff 510 eV) chose the structures. RPBE (510 eV) and PBEsol (510 eV) relaxed those again wherever they give a value, with no wider search. All are on r²SCAN+rVV10's lattice. In the DFT code each final energy had a search for lower electronic states with collinear spins, which doesn't try every magnetic order. There is no spin–orbit, zero-point or thermal term, and no vibrations were calculated. The free atom is in each method's lowest state, which needn't be the real atom's.", "search": "The learned potentials PET-MAD-S v1.6.0 and PET-OMat-S v1.0.0 (with D3) and a third one relaxed 470 random, grown and altered starts, and any that split or came within 4.3 Å of its periodic image was dropped. r²SCAN+rVV10 at 450 eV on a 2×2 k-mesh shifted off Γ began to relax 21 of their low structures, and went on with 8, of which 3 had the full settings. A potential also chose some of the relaxations' steps, but every structure here ends on DFT's own forces (at most 0.06 eV/Å, or 0.08 in the other relaxed methods).", "definitions": "A cluster is heaped if an atom sits on top of others, or stands over 1.2 Å above one and clearly further from the slab, so an upright one counts. Any other is called flat, and can be tilted, puckered or even three-dimensional. Either may be a saddle. One under which a bond of the slab has parted counts apart, as reacted. Reactions, alloying and defects weren't searched for. But for their difference, the energies are of the lower of flat and heaped, and a positive binding is a gain.", "known_errors": "This method missed our own marks against measurements. In r²SCAN+rVV10, dimers' binding on metals had a median error of 47% (0.09 eV; always guessing the measured median gives 34%), too strong in 6 of 14, with the right sign in 10 of 11 changes over 0.1 eV. Lone atoms' binding, nearly all on metals, had a median error of 26% (0.53 eV; always guessing the measured median gives 15%), too strong in 21 of 26, with the right sign in 48 of 62 changes over 0.1 eV. Whether the flat cluster of six is the lower gave the observed wetting in 50 of 59 pairs, and wrongly said 'wets' in 9 and 'does not wet' in 0, while guessing that metals alone are wetted gets 50. No nitride, silica or passivated face was among these. A search of twice the effort from another seed, on 25 random pairs of this sort, ended over 0.1 eV lower for 8 of 129 structures and as much higher for 1 (by at most 1.2 eV, or 11% of that one's binding against free atoms). It found 6 forms that the first hadn't, and missed 3. With a denser mesh (and a metal one layer thicker) or a wider sheet, the binding per atom of 12 clusters of four against free atoms moved by at most 0.09 eV (2%). Heaped less flat moved by at most 0.11 eV (10% of its mean size), but for one case whose new search missed the lowest heap, by 2.0 eV.", "doubts": ["Some of these results are doubtful; see the notes after them."], "energies_eV": {"heaped less flat, for the whole cluster (positive if flat is lower)": {"r²SCAN+rVV10": 0.54, "RPBE": 0.74, "PBEsol": 0.22}, "binding per atom, against lone adatoms": {"r²SCAN+rVV10": 0.35, "RPBE": 0.13, "PBEsol": 0.39}, "binding of the last atom, against a lone adatom": {"r²SCAN+rVV10": 0.46, "RPBE": 0.19, "PBEsol": 0.44}, "energy per atom over the bulk metal": {"r²SCAN+rVV10": 0.7, "RPBE": 0.42, "PBEsol": 0.76}, "binding per atom, against free atoms": {"r²SCAN+rVV10": 2.47, "RPBE": 1.6, "PBEsol": 2.33}, "binding against two clusters, of 3 and 2 atoms": {"r²SCAN+rVV10": 0.95, "RPBE": 0.67, "PBEsol": 1.14}}, "agreement_on_the_sign": {"heaped less flat, for the whole cluster (positive if flat is lower)": "all 3 methods agree", "binding per atom, against lone adatoms": "all 3 methods agree"}, "structures_in_r²SCAN+rVV10": {"surface_cell_ang": [[11.67, 0.0], [0.0, 11.67]], "flat": {"shape": "planar", "raised_atoms": 0, "distances_between_neighbours_ang": [2.69, 2.74, 2.74, 2.75, 2.76, 2.81], "each_atom's_nearest_in_the_slab_ang": ["Zr 2.98, N 3.11, Zr 3.16, N 3.26", "N 2.69", "N 2.95, Zr 3.04, Zr 3.08, N 3.36", "N 2.82, Zr 3.05, Zr 3.05", "Zr 2.97, N 3.10, Zr 3.16, N 3.27"], "heights_over_the_clean_slab's_highest_atom_but_H_ang": [2.59, 2.45, 2.53, 2.5, 2.58], "largest_move_of_a_slab_atom_but_H_ang": 0.17, "bader_charge_e": -1.61, "atoms'_Hirshfeld_moments_muB": [0.0, 0.0, 0.0, 0.0, 0.0], "moment_of_the_cell_muB": 0.0, "work_function_eV": 3.72, "binding_within_the_cluster_lifted_off_and_frozen_eV": 5.93, "binding_of_that_frozen_cluster_to_the_slab_eV": 6.4, "distance_to_its_periodic_image_ang": 6.9, "atoms_from_its_middle_ang": ["Ag -0.60 1.63 0.05", "Ag -0.76 -1.12 -0.08", "Ag -2.25 -3.35 0.00", "Ag 1.88 2.79 -0.03", "Ag 1.73 0.05 0.05"], "nearest_slab_atoms_ang": ["N -1.11 -1.69 -2.68", "N 2.48 3.70 -2.63", "N -2.94 -4.43 -2.65", "Zr 1.14 -1.26 -2.55", "Zr -1.57 0.56 -2.55", "Zr -3.36 -2.16 -2.57", "Zr 2.93 1.42 -2.54", "Zr 0.22 3.23 -2.54", "Zr -0.68 -3.95 -2.58", "N 0.68 0.99 -2.71", "N -2.04 2.80 -2.62", "N 3.40 -0.82 -2.62"]}, "heaped": {"shape": "three-dimensional", "raised_atoms": 1, "distances_between_neighbours_ang": [2.68, 2.68, 2.68, 2.68, 2.89, 2.89, 2.89, 2.89], "each_atom's_nearest_in_the_slab_ang": ["N 2.40", "N 2.40", "N 2.40", "N 2.40", "Zr 4.06"], "heights_over_the_clean_slab's_highest_atom_but_H_ang": [2.25, 2.25, 2.25, 2.25, 3.98], "largest_move_of_a_slab_atom_but_H_ang": 0.14, "bader_charge_e": -1.05, "atoms'_Hirshfeld_moments_muB": [0.0, 0.0, 0.0, 0.0, 0.0], "moment_of_the_cell_muB": 0.0, "work_function_eV": 3.6, "binding_within_the_cluster_lifted_off_and_frozen_eV": 6.24, "binding_of_that_frozen_cluster_to_the_slab_eV": 5.56, "distance_to_its_periodic_image_ang": 7.7, "atoms_from_its_middle_ang": ["Ag 0.40 -2.00 -0.35", "Ag 2.00 0.40 -0.35", "Ag -0.40 2.00 -0.35", "Ag -2.00 -0.40 -0.35", "Ag 0.00 0.00 1.38"], "nearest_slab_atoms_ang": ["N -0.46 2.25 -2.73", "N -2.26 -0.46 -2.73", "N 0.45 -2.26 -2.73", "N 2.25 0.45 -2.73", "Zr 0.00 0.00 -2.68", "Zr 1.81 2.71 -2.65", "Zr 2.71 -1.81 -2.65", "Zr -2.72 1.81 -2.65", "Zr -1.81 -2.72 -2.65"]}}, "lone_adatom": {"binding_against_the_free_atom_eV": {"r²SCAN+rVV10": 2.12, "RPBE": 1.47, "PBEsol": 1.94}, "in_r²SCAN+rVV10": {"each_atom's_nearest_in_the_slab_ang": ["Zr 3.01, Zr 3.01, N 3.10, N 3.13"], "heights_over_the_clean_slab's_highest_atom_but_H_ang": [2.51], "largest_move_of_a_slab_atom_but_H_ang": 0.13, "bader_charge_e": -0.6, "atoms'_Hirshfeld_moments_muB": [0.0], "moment_of_the_cell_muB": 0.0, "work_function_eV": 2.9}}, "free_atom's_unpaired_electrons": {"r²SCAN+rVV10": 1.0, "RPBE": 1.0, "PBEsol": 1.0}, "bulk_metal_cohesive_energy_eV": {"r²SCAN+rVV10": 3.17, "RPBE": 2.02, "PBEsol": 3.09}, "clean_slab_in_r²SCAN+rVV10": {"work_function_eV": 2.29}, "other_runs": "Those of the lone adatom, the clean slab and the other references are in this pair's record of two atoms, and each smaller cluster's in its own.", "notes_on_the_results": {"doubts": ["With 4 and 5 Ag a learned potential gave a lower structure that came too near its periodic image, such as an endless chain, so a larger cell may hold a lower and longer shape.", "The program questioned the state or energy of the heaped cluster in r²SCAN+rVV10 (density_in_vacuum) and the heaped cluster in RPBE (density_in_vacuum)."]}, "run_times": ["relaxations with a learned potential, and not DFT, 5 runs (109 atoms): 1 to 11 s each on one shared H100.", "search for a cluster's structures on the learned potential PET-MAD-S v1.6.0 (109 atoms): 600 s on 8 vCPUs (AMD EPYC).", "search for a cluster's structures on the learned potential PET-OMat-S v1.0.0 (109 atoms): 323 s on 8 vCPUs (AMD EPYC).", "r²SCAN+rVV10 points of a first look at a cluster, in the DFT code, 9 runs (109 atoms): 95 to 180 s each on 8 vCPUs (AMD EPYC, AMD EPYC 9755, Intel Xeon).", "r²SCAN+rVV10 points of a first look at a cluster (first steps chosen on PET-MAD-S v1.6.0, corrected to them), in the DFT code, 5 runs (109 atoms): 141 to 389 s each on 8 vCPUs (AMD EPYC, Intel Xeon).", "r²SCAN+rVV10 points of a first look at a cluster (first steps chosen on PET-OMat-S v1.0.0, corrected to them), in the DFT code, 7 runs (109 atoms): 116 to 313 s each on 8 vCPUs (AMD EPYC, AMD EPYC 9755, Intel Xeon).", "r²SCAN+rVV10 points that relax a cluster (first steps chosen on PET-OMat-S v1.0.0, corrected to them), in the DFT code, 2 runs (109 atoms): 182 to 488 s each on 8 vCPUs (AMD EPYC 9755, Intel Xeon).", "r²SCAN+rVV10 points that relax a cluster (first steps chosen on PET-MAD-S v1.6.0, corrected to them), in the DFT code (109 atoms): 269 s on 8 vCPUs (AMD EPYC 9755).", "r²SCAN+rVV10 points that relax a cluster, with the search for lower states (first steps chosen on PET-OMat-S v1.0.0, corrected to them), in the DFT code, 2 runs (109 atoms): 777 to 3,782 s each on 32 vCPUs (AMD EPYC, Intel Xeon).", "r²SCAN+rVV10 points that relax a cluster, with the search for lower states (first steps chosen on PET-MAD-S v1.6.0, corrected to them), in the DFT code (109 atoms): 644 s on 32 vCPUs (AMD EPYC).", "RPBE points that relax a cluster, with the search for lower states (first steps chosen on PET-OMat-S v1.0.0, corrected to them), in the DFT code (109 atoms): 1,030 s on 32 vCPUs (Intel Xeon).", "PBEsol points that relax a cluster, with the search for lower states (first steps chosen on PET-OMat-S v1.0.0, corrected to them), in the DFT code (109 atoms): 426 s on 32 vCPUs (AMD EPYC 9755).", "r²SCAN+rVV10 single points of a cluster lifted off its slab, with the search for lower states, in the DFT code, 2 runs (5 atoms): 131 to 138 s each on 8 vCPUs (AMD EPYC).", "RPBE points that relax a cluster, with the search for lower states (first steps chosen on PET-MAD-S v1.6.0, corrected to them), in the DFT code (109 atoms): 450 s on 32 vCPUs (AMD EPYC 9755).", "PBEsol points that relax a cluster, with the search for lower states (first steps chosen on PET-MAD-S v1.6.0, corrected to them), in the DFT code (109 atoms): 522 s on 32 vCPUs (AMD EPYC 9755)."]}